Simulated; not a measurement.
{"property": "segregation of a dopant, solute or vacancy to a planar fault", "host": "AlAs", "host_structure": "zinc-blende", "fault": "antiphase boundary on (1 1 0)", "guest": "Fe on a site of Al, neutral", "series": ["Guests on sites of Al at the antiphase boundary on (1 1 0) in zinc-blende AlAs"], "definition": "A segregation energy is that of the cell with the guest at a site, less that with it at the reference, 9.1 Å from the fault's middle. A negative one means that the fault binds the guest. The two elements change places across the boundary, so that as built like atoms bond, as many of each. As the clean fault relaxed, its two sides moved 0.4 Å sideways from the ideal structure's. The record is for this charge alone, which needn't be the stable one.", "method": "r²SCAN, with plane waves and PAW, in a fixed periodic cell of 216 sites, in which the faults lie 18 Å apart and the guest 11.4 Å from its images. The learned potential PET-MAD, which knows no charge, relaxed 20 starts, with the guest or its neighbours pushed off each site. r²SCAN relaxed every atom, from each ideal site, shaken and without symmetry. The plane waves faded out smoothly about a cutoff of 510 eV, with Gaussian smearing of 0.01 eV, and energies are taken to zero width. The k-mesh was 2×2×1, shifted off Γ. The DFT code's search for lower electronic states ran on each final structure, and included magnetic ones. HSE06 and PBEsol repeated the main sites as single points on r²SCAN's structures, at 390 and 390 eV. The structures were scaled by 0.999 for PBEsol, which brings the pure host to that functional's own volume. There is no spin–orbit coupling, and no vibration or temperature. Neighbours are listed out to 3.00 Å, or to 1.22 times the nearest one's distance if that is more.", "known_errors": "No segregation energy has been checked against a measurement. Wider or longer cells moved ten guests' energies by 0.003 eV (3%) on average, and at most by 0.019. A search with about three times the starts, and harder shakes, changed one of 32 cases drawn at random by over 0.01 eV: an interstitial H, by 0.08. None of those guests had a lone pair.", "doubts": ["Some of these results are doubtful; see the notes after them."], "segregation_energy_on_the_site_nearest_the_fault's_middle_eV": {"r2SCAN": -0.22, "HSE06": -0.309, "PBEsol": -0.389}, "agreement": "The methods agree on the sign. They span 0.169, or 55% of their mean size.", "sites": [{"height_ang": -0.99, "segregation_energy_eV": {"r2SCAN": -0.22, "HSE06": -0.309, "PBEsol": -0.389}, "r2SCAN": {"without_the_guest": {"neighbours_ang": "1 As at 2.462, 2 As at 2.484, 1 Al at 2.539"}, "neighbours_ang": "1 As at 2.385, 2 As at 2.392, 1 Al at 2.576", "move_off_the_site_ang": 0.17, "moment_muB": 2.98, "gap_on_a_mesh_that_misses_the_band_edges_eV": 0.89}}, {"height_ang": -3.05, "segregation_energy_eV": {"r2SCAN": -0.116, "HSE06": -0.086, "PBEsol": -0.12}, "r2SCAN": {"without_the_guest": {"neighbours_ang": "2 As at 2.451, 1 As at 2.470, 1 As at 2.492"}, "neighbours_ang": "2 As at 2.434, 1 As at 2.447, 1 As at 2.480", "move_off_the_site_ang": 0.02, "moment_muB": 3.67, "gap_on_a_mesh_that_misses_the_band_edges_eV": 0.66}}, {"height_ang": -5.09, "segregation_energy_eV": {"r2SCAN": -0.044}, "r2SCAN": {"without_the_guest": {"neighbours_ang": "1 As at 2.444, 3 As at 2.457"}, "neighbours_ang": "4 As at 2.437", "move_off_the_site_ang": 0.01, "moment_muB": 3.69, "gap_on_a_mesh_that_misses_the_band_edges_eV": 0.75}}, {"height_ang": -7.07, "segregation_energy_eV": {"r2SCAN": -0.004}, "r2SCAN": {"without_the_guest": {"neighbours_ang": "2 As at 2.458, 2 As at 2.467"}, "neighbours_ang": "2 As at 2.440, 1 As at 2.446, 1 As at 2.453", "move_off_the_site_ang": 0.0, "moment_muB": 3.71, "gap_on_a_mesh_that_misses_the_band_edges_eV": 0.7}}, {"height_ang": 9.09, "role": "the reference", "stands_at_eV": 0.0, "r2SCAN": {"without_the_guest": {"neighbours_ang": "2 As at 2.453, 2 As at 2.460"}, "neighbours_ang": "4 As at 2.439", "move_off_the_site_ang": 0.01, "moment_muB": 3.7, "gap_on_a_mesh_that_misses_the_band_edges_eV": 0.74}}], "relaxation_volume_at_the_reference_from_the_cell's_pressure_r2SCAN_ang3": -0.9, "clean_fault_r2SCAN": {"energy_mJ_per_m2": 978, "expansion_along_the_normal_ang": 0.1, "volume_for_each_site_ang3": 23.02}, "perfect_crystal_r2SCAN": {"space_group": "F-43m (216)", "unstrained_cell_to_which_the_indices_refer": {"a_ang": 5.679, "b_ang": 5.679, "c_ang": 5.679, "alpha": 90.0, "beta": 90.0, "gamma": 90.0}, "bulk_modulus_at_fixed_shape_and_sites_GPa": 76, "unstrained_gap_eV": 1.81}, "structures_r2SCAN": {"about": "The atoms are those nearest the guest, in Å from it, with z along the fault's normal.", "cell_ang": [[0.0, 11.358, 0.0], [-12.047, 0.0, 0.0], [0.0, 0.0, 36.341]], "at_a_height_of_-0.99_ang": ["Fe 0.000 0.000 0.000", "As 0.000 -1.481 -1.870", "As 1.995 1.315 0.120", "As -1.995 1.316 0.120", "Al -0.001 -1.645 1.982", "Al 0.000 -0.012 -3.871", "Al 2.007 2.841 -1.870", "Al -2.008 2.842 -1.870", "As 2.030 2.570 2.226", "As -2.030 2.570 2.226", "Al -2.026 -2.831 -1.930", "Al 2.026 -2.831 -1.930", "Al 4.028 -0.094 0.132", "Al -4.028 -0.093 0.132", "As 0.000 -0.366 4.102", "As 2.000 -3.110 2.138", "As -2.001 -3.110 2.138", "Al 0.000 3.994 2.122"], "at_the_reference": ["Fe 0.000 0.000 0.000", "As 0.000 1.418 -1.982", "As 0.000 1.418 1.982", "As 1.996 -1.405 0.000", "As -1.995 -1.405 0.000", "Al 0.000 0.005 -3.990", "Al 0.000 0.005 3.991", "Al 2.007 -2.831 -2.011", "Al 2.007 -2.831 2.012", "Al -2.007 -2.831 -2.012", "Al -2.007 -2.831 2.012", "Al 4.012 0.005 0.000", "Al -4.012 0.005 0.000", "Al 2.005 2.842 -2.013", "Al 2.005 2.842 2.013", "Al -2.005 2.842 -2.013", "Al -2.005 2.842 2.013"]}, "notes_on_the_results": {"doubts": ["The cell's moment differs by over 1.5 μB between sites, so their energies are of unlike magnetic states."]}, "run_times": ["r²SCAN relaxation of the perfect crystal, in the DFT code (2 atoms): 7 s on 8 vCPUs (AMD EPYC).", "a search of a boundary's structures on the learned potential PET-MAD (36 atoms): 32 s on 16 vCPUs (AMD EPYC).", "r²SCAN relaxation of a fault, with single points of it and of the perfect crystal, in the DFT code (36 atoms): 266 s on 16 vCPUs (AMD EPYC).", "a search of a guest's sites and forms on the learned potential PET-MAD (216 atoms): 146 s on 16 vCPUs (AMD EPYC).", "r²SCAN runs of the wide cell without a guest, in the DFT code, 2 runs (216 atoms): 61 to 139 s each on 16 vCPUs (AMD EPYC, Intel Xeon).", "r²SCAN relaxation and single point of a guest at one site, in the DFT code, 5 runs (216 atoms): 1,076 to 6,068 s each on 16 vCPUs (AMD EPYC, Intel Xeon).", "HSE06 single points on r²SCAN's structures, in the DFT code (216 atoms): 198 s on one H100.", "PBEsol search for the perfect crystal's volume, in the DFT code (2 atoms): 4 s on 8 vCPUs (AMD EPYC).", "PBEsol single points on r²SCAN's structures, in the DFT code, 3 runs (216 atoms): 487 to 1,029 s each on 16 vCPUs (AMD EPYC 9755, Intel Xeon, Intel Xeon 6975P-C)."]}